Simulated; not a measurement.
{"title": "Diffusion of Ge through NbC, as an interstitial", "series": ["Ge in conducting carbides, between the sites", "Guests in NbC, between the sites"], "method": "Plane-wave PAW DFT in our DFT code, in a neutral periodic cell of the ideal crystal, of fixed size, at 0 K, with no zero-point energy or spin–orbit coupling. The learned potentials PET-MAD-S 1.6 and PET-OMat-S 1.0 proposed starting structures, and give none of the values. r²SCAN relaxed them with quicker settings: a 2×2×2 k-mesh, a smearing of 0.2 eV, coarser grids, larger cores for a host's late metals, and plane waves that fade out around 390 eV. r²SCAN's energies are single points at those structures, on a 5×5×5 mesh (interpolated from a coarser one) with that cutoff at 390 eV and a search for lower electronic and magnetic states, and are extrapolated from a smearing of 0.1 eV to none. PBEsol, RPBE and optB86b-vdW gave single points on the coarse mesh, with spin only where r²SCAN has moments and with those structures stretched to each one's own lattice, and take r²SCAN's correction for the mesh.", "search": "As the barrier was high, each potential led a search of its own. In the one that is kept, the potential found 10 forms and tried 99 paths between them. Over both, r²SCAN made 27 relaxations, screened the saddles that could matter by single points, and made 16 climbing-image elastic bands, from bent starts. No saddle's vibrations were calculated. The search lets the guest push out a host atom that stays near, but adds no other defect to the ideal crystal. This is diffusion through the perfect lattice, while in a real film grain boundaries are often much faster.", "definitions": "The migration barrier is the highest saddle of the lowest path found on which the guest can travel without end, over the defect's lowest form. The highest saddle over the guest's own element is the solution energy plus the barrier. The guest comes from diamond-cubic Ge. The host's formation energy takes its carbon from diamond. A relaxation volume is by how much the defect would swell a free crystal, and directions are on the conventional cell's three axes.", "known_errors": "Interstitials' barriers in compounds haven't been checked against measurements. In tests, a final mesh 1.6 times as dense moved 9 barriers by 0.01 eV on average (0.4% of their size, and 0.03 eV at most), and 21 vacancies' formation energies by 0.03 eV on average (1.4% of their size, and 0.13 eV at most). Cells of twice the size moved 14 barriers by 0.09 eV on average (3.0% of their size, and 0.39 eV at most), and 12 vacancies' formation energies by 0.07 eV on average (2.3% of their size, and 0.29 eV at most). VASP in our DFT code's place moved 7 barriers by 0.01 eV on average (0.3% of their size, and 0.02 eV at most), and 4 vacancies' formation energies by 0.01 eV on average (0.3% of their size, and 0.02 eV at most). The search can miss a lower path or form. Of 53 routes that a test searched again, twice as hard and with other potentials, 4 ended with a saddle or a resting form over 0.1 eV lower, and 2 with one that much higher, by up to 23% of the barrier. ", "host": {"name": "NbC", "structure": "rock salt", "space_group": "Fm-3m (225)", "r²SCAN lattice constants, Å": [4.482, 4.482, 4.482], "r²SCAN bulk modulus, GPa": 311, "supercell": "128 sites, at least 12.68 Å from their images", "formation energy, eV per atom": {"r²SCAN": -0.69, "PBEsol": -0.63, "RPBE": -0.61, "optB86b-vdW": -0.65}, "r²SCAN mean Bader charges, e": {"Nb": 1.85, "C": -1.85}, "r²SCAN chemical potentials, in eV from the pure elements'": {"Nb-rich (where C vacancies cost nothing)": {"Nb": -1.32, "C": -0.06}, "C-rich": {"Nb": -1.38, "C": 0.0}}}, "values": {"migration barrier, eV": {"r²SCAN": 3.38, "PBEsol": 3.73, "RPBE": 3.38, "optB86b-vdW": 3.49}, "solution energy, eV": {"r²SCAN": 7.84, "PBEsol": 7.48, "RPBE": 7.59, "optB86b-vdW": 7.68}, "highest saddle over the guest's own element, eV": {"r²SCAN": 11.21, "PBEsol": 11.22, "RPBE": 10.97, "optB86b-vdW": 11.17}, "directions": "That barrier is for travel in all three dimensions.", "with the guest never resting on a host atom's site": {"lowest such form over the lowest of all, eV": {"r²SCAN": 0.98, "PBEsol": 1.33, "RPBE": 1.16, "optB86b-vdW": 1.2}, "migration barrier from that form, eV": {"r²SCAN": 2.4, "PBEsol": 2.4, "RPBE": 2.22, "optB86b-vdW": 2.28}}, "agreement": "r²SCAN, PBEsol, RPBE and optB86b-vdW put the migration barrier from 3.38 to 3.73 eV, a spread of 10% of r²SCAN's value."}, "rates": {"about": "Each is log₁₀ of a rate in s⁻¹, as ν exp(−E/kT) with that functional's energy. ν is 5.6 THz, the frequency in a sine-shaped well of the limiting hop's r²SCAN height, length and mass. That leaves out the entropy and the number of equivalent hops, which can add two or more decades, and an error of 0.1 eV is 0.75 decades at 400 °C.", "one interstitial's passages over the highest saddle": {"100 °C": {"r²SCAN": -32.8, "PBEsol": -37.7, "RPBE": -32.9, "optB86b-vdW": -34.4}, "400 °C": {"r²SCAN": -12.5, "PBEsol": -15.2, "RPBE": -12.6, "optB86b-vdW": -13.4}, "800 °C": {"r²SCAN": -3.1, "PBEsol": -4.8, "RPBE": -3.1, "optB86b-vdW": -3.6}}}, "the lowest form, in r²SCAN": {"form": "The guest is on a site of C, 0.14 Å from its centre. An atom of C (1.9 Å from the guest) lies off the sites, 1.37 Å from an atom of C.", "guest's nearest atoms' distances, Å": {"C": [1.93], "Nb": [2.48, 2.48, 2.48, 2.49, 2.49, 2.5]}, "guest's Bader charge, e": -0.54, "guest's Bader volume, Å³": 14.7, "guest's moment, μB": 0.0, "relaxation volume, Å³": 21.7, "atoms around the guest (x y z from it, Å)": "C 1.32 1.32 0.48; Nb -0.11 -0.11 -2.47; Nb 2.46 -0.34 -0.13; Nb -0.34 2.46 -0.13; Nb -2.49 -0.11 -0.05; Nb -0.11 -2.49 -0.05; Nb -0.16 -0.16 2.49; C 2.19 2.19 -0.14; C 2.19 -0.17 2.27; C -0.17 2.19 2.27; C 2.18 -0.11 -2.30; C -0.11 2.18 -2.30; C -0.09 -2.35 2.22; C -2.35 -0.09 2.22; C 2.18 -2.41 -0.05; C -2.41 2.18 -0.05; C -0.09 -2.34 -2.29; C -2.34 -0.09 -2.29; C -2.33 -2.33 -0.04"}, "the highest saddle, in r²SCAN": {"on a hop in which": "the guest moves 2.23 Å", "guest's nearest atoms' distances, Å": {"C": [1.83, 1.83], "Nb": [2.21, 2.32]}, "guest's Bader charge, e": 0.76, "guest's Bader volume, Å³": 10.0, "guest's moment, μB": 0.0, "relaxation volume, Å³": 23.0, "atoms around the guest (x y z from it, Å)": "C -1.02 -0.01 1.52; C 1.52 -0.01 -1.02; Nb -1.56 0.01 -1.57; Nb 1.64 -0.02 1.64; C -0.98 -2.13 -0.98; C -0.99 2.13 -0.99; Nb 1.35 2.31 -0.98; Nb -0.98 2.31 1.35; Nb -0.97 -2.33 1.35; Nb 1.35 -2.32 -0.97; C 1.32 2.21 1.32; C 1.33 -2.23 1.32"}, "path": {"about": "Energies here are r²SCAN's with the quicker settings, over form A, which is the lowest with the final ones. These hops can be repeated without end, and each round advances the guest by 1.58 Å along [1 1 0] on average.", "forms": {"A": {"energy, eV": 0.0, "form": "The guest is on a site of C, 0.14 Å from its centre. An atom of C (1.9 Å from the guest) lies off the sites, 1.37 Å from an atom of C."}, "B": {"energy, eV": 0.95, "form": "The guest lies off the sites, 1.94 Å from the nearest."}}, "hops": [{"from": "B", "to": "B", "in which": "the guest moves 2.23 Å", "top, eV": 3.28}]}, "notes_on_the_results": {"doubts": ["In PBEsol and RPBE, unlike r²SCAN, this ideal crystal would gain by forming vacancies or its elements at any chemical potentials, so they have no values at the limits. In PBEsol that may come only from a slight distortion of the perfect supercell."]}, "run_times": ["r²SCAN relaxation of the perfect supercell, in our DFT code (128 atoms): 99 s on 16 vCPUs (AMD EPYC).", "r²SCAN single points at the full cutoff, on the fine mesh with a search for lower electronic states, and on the coarse mesh, in our DFT code (128 atoms): 658 s on 16 vCPUs (AMD EPYC).", "single points in PBEsol, RPBE, optB86b-vdW, in our DFT code (128 atoms): 96 s on 8 vCPUs (AMD EPYC).", "relaxations of a reference crystal or molecule in each functional, in our DFT code, 8 runs (1 to 8 atoms): 4 to 17 s each on 8 vCPUs (AMD EPYC).", "a search for forms and paths with the learned potential PET-OMat-S 1.0, which only proposes structures (129 atoms): 874 s on 8 vCPUs (Intel Xeon).", "a stretch of the search for the lowest path, which is many r²SCAN relaxations and elastic bands, in our DFT code, 2 runs (129 atoms): 175 to 195 s each on one H100.", "a search for forms and paths with the learned potential PET-MAD-S 1.6, which only proposes structures (129 atoms): 2,851 s on 8 vCPUs (AMD EPYC).", "r²SCAN single points at the full cutoff, on the fine mesh with a search for lower electronic states, and on the coarse mesh, in our DFT code, 5 runs (129 atoms): 26 to 35 s each on one H100.", "single points in PBEsol, RPBE, optB86b-vdW, in our DFT code (129 atoms): 27 s on one H100."]}